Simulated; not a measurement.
{"material": "F-43m InSb(110) on I-43d Th₃Sb₄(110)", "family": "junctions of semiconductors and insulators", "design": {"substrate": "Th3Sb4", "film": "InSb", "fit": 1}, "method": "One abrupt interface between two stoichiometric slabs in vacuum, at 0 K, with the film strained to the substrate. Indices are on the axes of each space group's standard setting. Each crystal was relaxed beforehand in r²SCAN+rVV10 in VASP. The learned potential PET-MAD ranked its faces and endings, and with D3 chose the arrangement, and but for magnetic metals and some other magnets set the film's thinning and inner displacements and each slab's far face, which DFT holds as they are. r²SCAN+rVV10 in our DFT code (PAW, 480 eV, dipole correction) relaxed up to 6 Å on each side of the interface, and the same atoms of each slab alone, for up to three pairs of endings. The values are those of the pair with the highest work of separation less the cost of its two cuts, which is the potential's less what the bare slabs gain in DFT. Band edges are those of the unstrained bulk crystals in HSE06, plus any spin–orbit shift from r²SCAN in VASP, lined up by the atoms' potentials in each slab's middle, and followed to the interface along any field there.", "check_against_measurements": {"summary": "The valence offsets were compared with published measurements on 103 pairs, whatever face was measured, and the conduction offsets on 40, many of them derived from measured gaps. They were 0.91 and 0.93 eV off (root mean square). Half of the valence offsets were within 0.38 eV, but 19 missed by over 1 eV, and the worst by 3.9 eV. Sorted afterwards, those with a face that is said to be made neutral by a partly filled plane, or with a warning of a field, did no better than predicting no change, and those with a gap of over 6 eV were about 1.2 eV off. The work and the dipole are unchecked. About a fifth of the library was added after this comparison: most of its magnets, ordered alloys and semimetals, every crystal of over 24 atoms, and those with Pr, Nd or a noble gas.", "properties": {"valence offset": {"bar": "missed, with a mean error in a change of 0.92 eV, against a bar of 0.35 and 1.76 for predicting no change", "least_change_taken_as_resolved": "0.95 eV"}, "conduction offset": {"bar": "missed, with a mean error in a change of 0.70 eV, against a bar of 0.35 and 1.42 for predicting no change", "least_change_taken_as_resolved": "0.95 eV"}}}, "known_limit": "Our DFT code often warns that a k-mesh, which is shifted off Γ, lacks the crystal's symmetry. For 107 bulk crystals with that warning, the HSE06 gaps were within 0.1 eV of VASP's. Its effect on the slabs is untested.", "warnings": ["Nothing tests how far the two crystals would react in time, or whether this interface could be grown. Other faces, endings or oxygen contents can give very different values."], "caution": "Some of these results are doubtful; see the notes after them.", "substrate": {"formula": "Th3Sb4", "space_group": "I-43d", "lattice_lengths_A": [9.432, 9.432, 9.432], "face": "(110)", "cells_in_the_ending": 1, "outer_planes_before_relaxing": "Sb, ThSb at 0.9 Å, Th at 1.7 Å, ThSb at 2.4 Å (the cut goes through a plane of Sb₂, and leaves it partly filled, with Sb)", "on_the_relaxed_bare_face": "each element's outermost atom lies at a depth of 0.0 Å for Sb and 1.0 Å for Th", "hse06_gap_eV": 0.14, "r2scan_rvv10_gap_without_spin_orbit_coupling_eV": 0.24, "spin_orbit_coupling_included": true, "bare_ionisation_energy_eV": 4.61, "bare_electron_affinity_eV": 4.47}, "film": {"formula": "InSb", "space_group": "F-43m", "lattice_lengths_A": [6.528, 6.528, 6.528], "face": "(110)", "cells_in_the_ending": 1, "outer_planes_before_relaxing": "InSb, InSb at 2.3 Å", "on_the_relaxed_bare_face": "each element's outermost atom lies at a depth of 0.0 Å for Sb and 0.8 Å for In", "note": "The lattice lengths are the unstrained crystal's, and the bare levels the strained film's.", "hse06_gap_eV": 0.09, "r2scan_rvv10_gap_without_spin_orbit_coupling_eV": 0.09, "spin_orbit_coupling_included": true, "bare_ionisation_energy_eV": 4.66, "bare_electron_affinity_eV": 4.57}, "fit": "2 cells of InSb(110) on 1 of Th₃Sb₄(110), with [1-1-2] along [1-1-1], in 62.9 Å² and 89 atoms; the film is strained by +2.2% and +2.2% in the plane and −1.5% along its normal", "values": {"valence_offset_eV": -0.02, "conduction_offset_eV": -0.07, "work_of_separation_J_per_m2": 1.06, "shortest_distance_across_A": 2.79, "interface_dipole_eV": 0.03, "alignment": "between types I and II, as the two valence edges are nearly level"}, "standard_errors": {}, "definitions": {"valence_offset_eV": "The film's valence edge less the substrate's.", "conduction_offset_eV": "The film's conduction edge less the substrate's.", "work_of_separation_J_per_m2": "The energy to part the interface into two relaxed slabs, with the film still strained.", "shortest_distance_across_A": "The shortest distance between an atom of the substrate and one of the film.", "interface_dipole_eV": "How far joining raises the film's levels against the substrate's, from where a common vacuum level puts them."}, "search": ["the learned potential PET-MAD, with D3's dispersion, relaxed 32 placings, and has a work of separation of 1.04 J/m² for this one", "Th₃Sb₄ ends, before relaxing and in one cell of its face, in Sb, ThSb at 0.9 Å, Th at 1.7 Å, ThSb at 2.4 Å (the cut goes through a plane of Sb₂, and leaves it partly filled, with Sb)", "InSb ends, before relaxing and in one cell of its face, in InSb, InSb at 2.3 Å"], "other_endings": [], "bonding": "shortest distance across 2.79 Å (Sb–Sb, the film's atom first); contacts within 1.17 times their covalent radii and 0.7 Å of both atoms' shortest: Sb–Sb 1.6 per nm² at 2.79 Å, In–Sb 1.6 per nm² at 2.94 Å, Sb–Th 3.2 per nm² at 3.13–3.45 Å, In–Th 4.8 per nm² at 3.25–3.85 Å", "structure": {"cell_A": [[8.169, 0.0, 0.0], [-2.723, 7.701, 0.0], [0.0, 0.0, 60.48]], "symbols": "Sb Th Sb Th Sb Th Sb Sb Th Sb Th Sb Th Sb Sb Th Sb Th Sb Th Sb Sb Th Sb Th Sb Th Sb Sb Th Sb Th Sb Th Sb Sb Th Sb Th Sb Th Sb Sb Th Sb Th Sb Th Sb In Sb In Sb In Sb In Sb In Sb In Sb In Sb In Sb In Sb In Sb In Sb In Sb In Sb In Sb In Sb In Sb In Sb In Sb In Sb In Sb", "substrate_atoms": 49, "positions_from_the_learned_potential_A": [[1.76, 0.18, 7.59], [1.97, 7.52, 8.63], [6.0, 2.66, 8.47], [6.0, 5.68, 9.4], [2.9, 4.56, 9.57], [0.72, 2.25, 9.9], [2.8, 0.01, 11.0], [6.89, 0.05, 10.96], [4.75, 2.5, 11.63], [-0.88, 4.38, 11.95], [2.07, 5.74, 12.49], [1.8, 2.54, 13.13], [-2.04, 7.22, 13.36], [5.88, 0.7, 14.2], [4.52, 4.55, 14.2], [-0.68, 3.37, 15.03], [0.43, 6.39, 15.26], [3.4, 1.93, 15.86], [0.43, 0.62, 16.47], [3.4, 6.26, 16.7], [5.5, 3.85, 17.53], [1.42, 3.85, 17.53], [-0.68, 6.26, 18.36], [4.52, 0.62, 18.6], [-0.68, 1.93, 19.2], [4.52, 6.39, 19.8], [3.4, 3.37, 20.03], [0.43, 4.55, 20.87], [1.8, 0.7, 20.87], [2.04, 7.22, 21.7], [5.88, 2.54, 21.93], [-2.04, 5.78, 22.53], [3.16, 4.47, 23.14], [0.68, 2.41, 23.37], [2.78, 0.0, 24.2], [6.86, 0.0, 24.2], [4.76, 2.41, 25.03], [-0.95, 4.43, 25.24], [2.02, 5.75, 25.83], [1.77, 2.49, 26.55], [-2.02, 7.21, 26.72], [5.84, 0.79, 27.45], [4.46, 4.53, 27.49], [-0.76, 3.4, 28.38], [0.46, 6.33, 28.54], [3.4, 1.85, 29.28], [0.51, 0.75, 29.95], [3.48, 6.45, 29.77], [5.34, 4.0, 30.68], [2.72, 0.99, 52.09], [2.99, 3.69, 52.89], [7.24, 0.71, 50.45], [1.82, 7.42, 50.38], [3.12, 0.73, 48.13], [3.15, 3.6, 48.13], [7.2, 0.73, 45.85], [1.79, 7.45, 45.85], [3.12, 0.73, 43.58], [3.15, 3.6, 43.58], [7.2, 0.73, 41.31], [1.79, 7.45, 41.3], [3.12, 0.73, 39.03], [3.15, 3.6, 39.03], [7.2, 0.73, 36.76], [1.79, 7.45, 36.76], [3.18, 0.82, 34.49], [3.0, 3.68, 34.35], [7.18, 0.82, 32.47], [1.71, 7.69, 32.0], [5.45, 4.84, 52.09], [-2.46, 7.54, 52.89], [1.79, 4.56, 50.45], [-0.9, 3.57, 50.38], [5.84, 4.58, 48.13], [-2.3, 7.45, 48.13], [1.76, 4.58, 45.85], [-0.94, 3.6, 45.85], [5.84, 4.58, 43.58], [-2.3, 7.45, 43.58], [1.76, 4.58, 41.31], [-0.94, 3.6, 41.3], [5.84, 4.58, 39.03], [-2.3, 7.45, 39.03], [1.76, 4.58, 36.76], [-0.94, 3.6, 36.76], [5.66, 4.62, 34.65], [-2.21, 7.43, 34.57], [1.8, 4.42, 31.71], [-0.83, 3.63, 32.6]], "relaxed_positions_A": [[1.76, 0.18, 7.59], [1.97, 7.52, 8.63], [6.0, 2.66, 8.47], [6.0, 5.68, 9.4], [2.9, 4.56, 9.57], [0.72, 2.25, 9.9], [2.8, 0.01, 11.0], [6.89, 0.05, 10.96], [4.75, 2.5, 11.63], [-0.88, 4.38, 11.95], [2.07, 5.74, 12.49], [1.8, 2.54, 13.13], [-2.04, 7.22, 13.36], [5.88, 0.7, 14.2], [4.52, 4.55, 14.2], [-0.68, 3.37, 15.03], [0.43, 6.39, 15.26], [3.4, 1.93, 15.86], [0.43, 0.62, 16.47], [3.4, 6.26, 16.7], [5.5, 3.85, 17.53], [1.42, 3.85, 17.53], [-0.68, 6.26, 18.36], [4.52, 0.62, 18.6], [-0.68, 1.93, 19.2], [4.52, 6.39, 19.8], [3.4, 3.37, 20.03], [0.43, 4.55, 20.87], [1.8, 0.7, 20.87], [2.04, 7.22, 21.7], [5.88, 2.54, 21.93], [-2.04, 5.78, 22.53], [3.16, 4.47, 23.14], [0.68, 2.41, 23.37], [2.78, 0.0, 24.2], [6.86, 0.0, 24.2], [4.76, 2.41, 25.03], [-0.93, 4.45, 25.25], [2.04, 5.77, 25.84], [1.81, 2.52, 26.56], [-1.99, 7.21, 26.73], [5.85, 0.76, 27.47], [4.49, 4.53, 27.51], [-0.73, 3.4, 28.36], [0.46, 6.32, 28.58], [3.39, 1.84, 29.32], [0.5, 0.75, 29.97], [3.47, 6.41, 29.81], [5.36, 3.94, 30.69], [2.7, 1.01, 52.12], [2.97, 3.71, 52.92], [7.21, 0.73, 50.48], [1.8, 7.44, 50.41], [3.1, 0.75, 48.15], [3.13, 3.62, 48.15], [7.18, 0.75, 45.88], [1.76, 7.47, 45.88], [3.1, 0.75, 43.61], [3.13, 3.62, 43.61], [7.18, 0.75, 41.33], [1.76, 7.47, 41.33], [3.1, 0.75, 39.06], [3.13, 3.62, 39.06], [7.18, 0.75, 36.79], [1.76, 7.47, 36.78], [3.16, 0.84, 34.5], [2.94, 3.7, 34.34], [7.17, 0.85, 32.5], [1.71, 7.7, 32.04], [5.42, 4.86, 52.12], [-2.48, 7.57, 52.92], [1.77, 4.58, 50.48], [-0.92, 3.59, 50.41], [5.82, 4.6, 48.15], [-2.32, 7.47, 48.15], [1.74, 4.6, 45.88], [-0.96, 3.62, 45.88], [5.82, 4.6, 43.61], [-2.32, 7.47, 43.61], [1.74, 4.6, 41.33], [-0.96, 3.62, 41.33], [5.82, 4.6, 39.06], [-2.32, 7.47, 39.06], [1.74, 4.6, 36.79], [-0.96, 3.62, 36.78], [5.61, 4.63, 34.7], [-2.23, 7.44, 34.6], [1.73, 4.4, 31.68], [-0.88, 3.65, 32.69]], "largest_force_eV_per_A": 0.036}, "notes_on_the_results": {"warnings": ["Th₃Sb₄'s bare levels, and so the dipole, are those of its partly filled plane, and may be far from a real surface's. So may the line-up, where the crystals hardly bond.", "r²SCAN inverts InSb's bands, at least with spin–orbit coupling, so its shifts are those of its p and s levels at Γ, which were told apart once beforehand. Its edges are less sure for that."]}, "run_times": ["structure search with the learned potential PET-MAD and D3 (89 atoms): 171 s on 16 vCPUs (AMD EPYC).", "r²SCAN+rVV10 potentials and edges of a bulk crystal in our DFT code, 2 runs (2 to 14 atoms): 5 to 9 s each on 16 vCPUs (AMD EPYC).", "HSE06 band edges of a bulk crystal in our DFT code, 2 runs (2 to 14 atoms): 6 to 110 s each on 16 vCPUs (AMD EPYC, Intel Xeon).", "r²SCAN+rVV10 relaxation of a slab in our DFT code, 3 runs (40 to 89 atoms): 61 to 114 s each on 16 vCPUs (AMD EPYC, Intel Xeon).", "r²SCAN+rVV10 single point of a slab in our DFT code, 3 runs (40 to 89 atoms): 57 to 359 s each on 16 vCPUs (AMD EPYC, Intel Xeon)."]}